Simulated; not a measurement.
{"formula": "EuNb2V2O11", "space_group": "R-3m", "property": "orbital make-up of the electronic states", "method": {"name": "r²SCAN, with Löwdin's projections of the states", "program": "our DFT code", "known_error": "In our tests on 61 crystals, our DFT code and VASP agreed within 0.05 eV on a centre and 1 point on a share nine times in ten, but another choice of orbitals often changes a share by 10 to 60% of itself, and typically moves a centre by 0.1 eV, or by 0.3 for an early metal's d and 0.7 for a metal's p."}, "notes": ["Our DFT code projects the states on free atoms' orbitals, made orthogonal by Löwdin's method, and our own script averages over energy, so counts and shares are approximate.", "A shell's centre is the mean energy of the middle 80% of its filled states, over all its element's atoms, and its marks are the means around their 10% and 90% points. Its count includes its share of the bonds, so a formally empty shell has one too.", "What a shell has below the lowest energy that is counted, as in the 2s bands of N, O and F, is left out, so its count can be short.", "Energies are from the Fermi level, and states are counted down to −12 eV. A shell may have gaps between its marks, so its centre is a mean and needn't be a level. Weight in a distant band can pull a mark far out, and the centre too.", "Densities of states are of both spins, and are converged to about 5%, except beside narrow peaks and in dips. Those at the Fermi level are averaged over about 0.1 eV, so beside a steep edge they take in its tail.", "The rest of the states lies in shells that aren't named, such as most elements' outer s, or in no orbital, as between the atoms. Most metals' empty p shells aren't projected on, so their neighbours' counts and shares take in part of that weight.", "The d shell of Eu is wide enough to take in part of the neighbours' states, so its weight in the filled states and at the Fermi level can be too high.", "These states are calculated without spin–orbit coupling, which would split Eu 4f.", "The remaining notes are on the crystal's structure and ground state.", "r²SCAN can make the volume of a compound of divalent Eu 5% too small.", "r²SCAN can choose the wrong magnetic order in a metal."], "caution": "The crystal's structure or ground state is in some doubt; see the notes after the results.", "values": {"filled_shells": {"Eu 5d": {"electrons_per_atom": 0.8, "centre_eV": -5.36, "lower_mark_eV": -7.0, "upper_mark_eV": -3.8}, "Eu 4f": {"electrons_per_atom": 6.6, "centre_eV": -0.37, "lower_mark_eV": -0.6, "upper_mark_eV": -0.1}, "Nb 4d": {"electrons_per_atom": 2.5, "centre_eV": -6.55, "lower_mark_eV": -8.0, "upper_mark_eV": -4.4}, "V 3d": {"electrons_per_atom": 2.9, "centre_eV": -5.9, "lower_mark_eV": -7.2, "upper_mark_eV": -4.6}, "O 2p": {"electrons_per_atom": 4.8, "centre_eV": -5.06, "lower_mark_eV": -7.1, "upper_mark_eV": -3.4}}, "states_at_the_fermi_level_per_eV_per_atom": 0.49, "mean_states_per_eV_per_atom_in_ranges_from_the_fermi_level": {"−1.5 to 0 eV": 0.29, "−0.3 to 0 eV": 0.39, "0 to 0.3 eV": 0.39, "0 to 1.5 eV": 0.5}, "shares_at_the_fermi_level_percent": {"Eu 4f": 64, "Nb 4d": 23, "V 3d": 8, "O 2p": 4, "the rest": 1}, "states_at_the_fermi_level_per_eV_per_atom_of_its_element": {"Eu 5d": 0.014, "Eu 4f": 5.02, "Nb 4d": 0.9, "V 3d": 0.32, "O 2p": 0.032}}, "structure": {"cell": {"a": 5.548, "c": 26.564}, "sites": [["Eu", "3a", 0, 0, 0], ["Nb", "6c", 0, 0, 0.1286], ["V", "6c", 0, 0, 0.3905], ["O", "6c", 0, 0, 0.3289], ["O", "9d", 0.5, 0, 0.5], ["O", "18h", 0.1603, 0.8397, 0.0764]], "relaxed_in": "r²SCAN", "starting_structure": "a guess, made by putting other elements into another crystal's structure, and relaxing or resizing it with learned potentials"}, "ground_state": {"method": "r²SCAN", "program": "our DFT code", "energy_above_hull_meV_per_atom": 19, "magnetic_order": "ferromagnetic", "kind_of_order_is_decided_in_this_method": false}, "notes_on_the_results": {"notes": ["Within 1.5 eV of the Fermi level the density of states, per eV and atom and averaged over about 0.1 eV, is highest (1.09) at −0.35 eV. It stays above half of that from −0.47 to −0.23 eV. Unaveraged, it is under 0.002, as in a gap or a very light band, from about −2.86 to −0.66 eV.", "The remaining notes are on the crystal's structure and ground state.", "The magnetic order is undecided, since the lowest states are too close to rank with confidence.", "r²SCAN puts europium's filled 4f states too high, which often closes a gap, and then makes its magnetic order unreliable. In that functional the crystal's electrons nearly fill whole bands, so the real one may well be a semiconductor."]}, "run_times": {"this_property": ["Our DFT code, r²SCAN single point with density of states, with its SCF unconverged (16 atoms, 256 k-points, 1,800-point k-mesh for the density of states, spin-polarised): 5.3 min on 16 vCPUs (Intel Xeon).", "Our DFT code, r²SCAN single point with density of states (16 atoms, 256 k-points, 1,800-point k-mesh for the density of states, spin-polarised): 3.6 min on 32 vCPUs (Intel Xeon).", "Together these used 3.3 vCPU-hours."]}}